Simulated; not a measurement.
{"formula": "Tl3IBr2", "space_group": "P-3m1", "property": "orbital make-up of the electronic states", "method": {"name": "r²SCAN+rVV10, with Löwdin's projections of the states", "program": "our DFT code", "known_error": "In our tests on 61 crystals, our DFT code and VASP agreed within 0.05 eV on a centre and 1 point on a share nine times in ten, but another choice of orbitals often changes a share by 10 to 60% of itself, and typically moves a centre by 0.1 eV, or by 0.3 for an early metal's d and 0.7 for a metal's p."}, "notes": ["Our DFT code projects the states on free atoms' orbitals, made orthogonal by Löwdin's method, and our own script averages over energy, so counts and shares are approximate.", "A shell's centre is the mean energy of the middle 80% of its filled states, over all its element's atoms, and its marks are the means around their 10% and 90% points. Its count includes its share of the bonds, so a formally empty shell has one too.", "Energies are from the valence-band top, and states are counted down to −17 eV. A shell may have gaps between its marks, so its centre is a mean and needn't be a level. Weight in a distant band can pull a mark far out, and the centre too.", "The shares of the highest filled and the lowest empty state are means over any states that are degenerate with them. Those within 0.3 eV can differ, since a flatter band nearby can outweigh that state.", "The rest of the states lies in shells that aren't named, such as most elements' outer s, or in no orbital, as between the atoms.", "These states are calculated without spin–orbit coupling, which would split Br 4p, I 5p and Tl 6p.", "The remaining notes are on the crystal's structure and ground state.", "Without spin–orbit coupling, the gap in r²SCAN+rVV10 of a halide of Tl or Pb is typically about 10% too narrow.", "With spin–orbit coupling a gap in r²SCAN+rVV10 is usually too narrow, so it needn't be nearer the real one than the gap without."], "structure": {"cell": {"a": 4.773, "c": 11.507}, "sites": [["Tl", "1a", 0, 0, 0], ["Tl", "2d", "1/3", "2/3", 0.3169], ["I", "1b", 0, 0, 0.5], ["Br", "2d", "1/3", "2/3", 0.8411]], "relaxed_in": "r²SCAN+rVV10", "starting_structure": "a guess, made by putting other elements into another crystal's structure, and relaxing or resizing it with learned potentials"}, "values": {"filled_shells": {"Tl 6s": {"electrons_per_atom": 2.0, "centre_eV": -4.07, "lower_mark_eV": -5.2, "upper_mark_eV": -0.7}, "Tl 6p": {"electrons_per_atom": 0.9, "centre_eV": null, "lower_mark_eV": null, "upper_mark_eV": -1.3}, "I 5p": {"electrons_per_atom": 5.2, "centre_eV": -1.61, "lower_mark_eV": -3.6, "upper_mark_eV": -0.7}, "Br 4p": {"electrons_per_atom": 5.4, "centre_eV": -2.16, "lower_mark_eV": -4.0, "upper_mark_eV": -0.9}}, "shares_within_0.3_eV_of_the_valence_band_top_percent": {"Br 4p": 34, "Tl 6s": 33, "I 5p": 28, "Tl 6p": 4, "the rest": 1}, "shares_within_0.3_eV_of_the_conduction_band_bottom_percent": {"Tl 6p": 81, "Br 4p": 1, "I 5p": 1, "Tl 6s": 1, "the rest": 15}, "shares_of_the_highest_filled_state_percent": {"Tl 6s": 35, "I 5p": 34, "Br 4p": 29, "Tl 6p": 1, "the rest": 1}, "shares_of_the_lowest_empty_state_percent": {"Tl 6p": 84, "Tl 6s": 1, "the rest": 16}}, "ground_state": {"method": "r²SCAN+rVV10", "program": "our DFT code", "energy_above_hull_meV_per_atom": 30, "magnetic_order": "none"}, "notes_on_the_results": {"notes": ["Part of Tl 6p lies far down, among the s bands, which pull its lower mark down to −13.6 eV, and can pull its centre too, which comes out at −3.87 eV, so neither is given as a value."]}, "run_times": {"this_property": ["Our DFT code, r²SCAN+rVV10 single point with density of states (6 atoms, 108 k-points, 980-point k-mesh for the density of states): 11 s on 16 vCPUs (Intel Xeon)."]}}